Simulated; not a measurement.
{"formula": "LiCoS4", "space_group": "P2_1/c", "property": "Bader charges", "method": {"name": "r²SCAN, with Bader's analysis of the density", "program": "our DFT code", "known_error": "In our tests on over 100 crystals, our DFT code's and VASP's mean charges of an element differed by 0.01 e in the median, and by about 0.3 e at most, in perchlorates, where our DFT code's match a calculation with all the electrons."}, "notes": ["Sites are numbered by element in the order of the structure's list, and are given only where an element's atoms differ by 0.05 e or more.", "A Bader charge is not an oxidation state: in a salt it's usually smaller, and in an alloy it also counts how the atoms share the space.", "Our own script averages the atoms' charges, and gives any maximum of the density on a bond between two like atoms of a non-metal or metalloid to those atoms."], "caution": "The crystal's structure or ground state is in some doubt; see the notes after the results.", "structure": {"cell": {"a": 6.978, "b": 4.58, "c": 6.538, "beta": 114.95}, "sites": [["Li", "2a", 0, 0, 0], ["Co", "2d", 0.5, 0, 0.5], ["S", "4e", 0.2312, 0.1889, 0.8267], ["S", "4e", 0.3277, 0.6687, 0.2062]], "relaxed_in": "r²SCAN", "starting_structure": "a guess, made by putting other elements into another crystal's structure, and relaxing or resizing it with learned potentials"}, "values": {"mean_charges_e": {"Li": 0.88, "Co": 0.78, "S": -0.42}, "charges_of_unlike_sites_e": {"S1": -0.48, "S2": -0.35}, "mean_basin_volumes_Å3": {"Li": 3.4, "Co": 9.5, "S": 20.5}}, "ground_state": {"method": "r²SCAN", "program": "our DFT code", "energy_above_hull_meV_per_atom": 0, "magnetic_order": "none"}, "notes_on_the_results": {"notes": ["The remaining notes are on the crystal's structure and ground state.", "In r²SCAN, a gap as narrow as this crystal's is often half the real one, or less."]}, "run_times": {"this_property": ["Our DFT code, r²SCAN single point with Bader charges (12 atoms, 200 k-points): 31 s on 4 vCPUs (Intel Xeon)."]}}